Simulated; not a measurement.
{"material": "Pmc2₁ InGaN₂(010) [wurtzite (10-10)] on Cmc2₁ Ag₂GeS₃(010)", "family": "junctions of semiconductors and insulators", "design": {"substrate": "Ag2GeS3", "film": "InGaN2", "fit": 1}, "method": "One abrupt interface between two stoichiometric slabs in vacuum, at 0 K, with the film strained to the substrate. Indices are on the axes of each space group's standard setting. Each crystal was relaxed beforehand in r²SCAN+rVV10 in VASP. The learned potential PET-MAD ranked its faces and endings, and with D3 chose the arrangement, and but for magnetic metals and some other magnets set the film's thinning and inner displacements and each slab's far face, which DFT holds as they are. r²SCAN+rVV10 in our DFT code (PAW, 480 eV, dipole correction) relaxed up to 6 Å on each side of the interface, and the same atoms of each slab alone, for up to three pairs of endings. The values are those of the pair with the highest work of separation less the cost of its two cuts, which is the potential's less what the bare slabs gain in DFT. Band edges are those of the unstrained bulk crystals in HSE06, plus any spin–orbit shift from r²SCAN in VASP, lined up by the atoms' potentials in each slab's middle, and followed to the interface along any field there.", "check_against_measurements": {"summary": "The valence offsets were compared with published measurements on 103 pairs, whatever face was measured, and the conduction offsets on 40, many of them derived from measured gaps. They were 0.91 and 0.93 eV off (root mean square). Half of the valence offsets were within 0.38 eV, but 19 missed by over 1 eV, and the worst by 3.9 eV. Sorted afterwards, those with a face that is said to be made neutral by a partly filled plane, or with a warning of a field, did no better than predicting no change, and those with a gap of over 6 eV were about 1.2 eV off. The work and the dipole are unchecked. About a fifth of the library was added after this comparison: most of its magnets, ordered alloys and semimetals, every crystal of over 24 atoms, and those with Pr, Nd or a noble gas.", "properties": {"valence offset": {"bar": "missed, with a mean error in a change of 0.92 eV, against a bar of 0.35 and 1.76 for predicting no change", "least_change_taken_as_resolved": "0.95 eV"}, "conduction offset": {"bar": "missed, with a mean error in a change of 0.70 eV, against a bar of 0.35 and 1.42 for predicting no change", "least_change_taken_as_resolved": "0.95 eV"}}}, "warnings": ["Under this face, InGaN₂'s ordered cell has planes with unlike shares of In and Ga, where a random alloy's are alike. So its bare levels and the values belong to this ordering and ending, and needn't be the alloy's.", "InGaN₂ is a small ordered cell, which stands for a crystal whose mixed atoms are usually disordered. Its gap and band edges may differ from a random one's by a few tenths of an eV.", "Nothing tests how far the two crystals would react in time, or whether this interface could be grown. Other faces, endings or oxygen contents can give very different values."], "substrate": {"formula": "Ag2GeS3", "space_group": "Cmc2_1", "lattice_lengths_A": [11.71, 6.995, 6.43], "face": "(010)", "cells_in_the_ending": 1, "outer_planes_before_relaxing": "Ag₂GeS, S₂ at 0.4 Å, GeS₂ at 1.2 Å, Ag₂S at 1.5 Å", "on_the_relaxed_bare_face": "each element's outermost atom lies at a depth of 0.0 Å for S, 0.9 Å for Ge and 1.0 Å for Ag", "hse06_gap_eV": 1.62, "r2scan_rvv10_gap_without_spin_orbit_coupling_eV": 0.92, "spin_orbit_coupling_included": true, "bare_ionisation_energy_eV": 6.19, "bare_electron_affinity_eV": 4.57}, "film": {"formula": "InGaN2", "space_group": "Pmc2_1", "lattice_lengths_A": [3.341, 5.848, 5.45], "face": "(010)", "cells_in_the_ending": 1, "outer_planes_before_relaxing": "InN, GaN at 1.0 Å, GaN at 2.8 Å", "on_the_relaxed_bare_face": "each element's outermost atom lies at a depth of 0.0 Å for N, 0.2 Å for In and 0.8 Å for Ga", "note": "The lattice lengths are the unstrained crystal's, and the bare levels the strained film's.", "hse06_gap_eV": 1.59, "r2scan_rvv10_gap_without_spin_orbit_coupling_eV": 0.82, "spin_orbit_coupling_included": true, "bare_ionisation_energy_eV": 5.91, "bare_electron_affinity_eV": 4.32}, "fit": "4 cells of InGaN₂(010) on 1 of Ag₂GeS₃(010), with [10-1] along [001], in 75.3 Å² and 212 atoms; the film is strained by +4.5% and −1.1% in the plane and −1.0% along its normal", "values": {"valence_offset_eV": -0.07, "conduction_offset_eV": -0.09, "work_of_separation_J_per_m2": 1.24, "shortest_distance_across_A": 1.85, "interface_dipole_eV": -0.35, "alignment": "between types I and II, as the two valence edges are nearly level"}, "standard_errors": {}, "definitions": {"valence_offset_eV": "The film's valence edge less the substrate's.", "conduction_offset_eV": "The film's conduction edge less the substrate's.", "work_of_separation_J_per_m2": "The energy to part the interface into two relaxed slabs, with the film still strained.", "shortest_distance_across_A": "The shortest distance between an atom of the substrate and one of the film.", "interface_dipole_eV": "How far joining raises the film's levels against the substrate's, from where a common vacuum level puts them."}, "search": ["the learned potential PET-MAD, with D3's dispersion, relaxed 32 placings of 2 pairs of endings, and has a work of separation of 1.18 J/m² for this one", "Ag₂GeS₃ ends, before relaxing and in one cell of its face, in Ag₂GeS, S₂ at 0.4 Å, GeS₂ at 1.2 Å, Ag₂S at 1.5 Å", "InGaN₂ ends, before relaxing and in one cell of its face, in InN, GaN at 1.0 Å, GaN at 2.8 Å", "InGaN₂'s indices are on its ordered cell's axes, and its (010) is the (10-10) face of its parent wurtzite"], "other_endings": ["in the same DFT with InGaN₂ ending in GaN, InN at 1.0 Å, which ranks 0.24 J/m² behind: valence offset −0.27 eV, conduction offset −0.29 eV, dipole +0.04 eV and work of separation 0.98 J/m², with a bare ionisation energy of 6.50 eV for InGaN₂ and N–Ge nearest across (its joined cell's furthest atom, of S, moved 0.99 Å)"], "bonding": "shortest distance across 1.85 Å (N–Ge, the film's atom first); contacts within 1.17 times their covalent radii and 0.7 Å of both atoms' shortest: N–Ge 1.3 per nm² at 1.85 Å, N–Ag 1.3 per nm² at 2.20 Å, In–S 4.0 per nm² at 2.67–2.79 Å, In–Ag 1.3 per nm² at 3.02 Å", "structure": {"cell_A": [[6.43, 0.0, 0.0], [0.0, 11.71, 0.0], [0.0, 0.0, 60.48]], "symbols": "S Ag Ag Ge S S S S Ge Ag Ag S S Ag Ag Ge S S S S Ge Ag Ag S S Ag Ag Ge S S S S Ge Ag Ag S S Ag Ag Ge S S S S Ge Ag Ag S S Ag Ag Ge S S S S Ge Ag Ag S S Ag Ag Ge S S S S Ge Ag Ag S S Ag Ag Ge S S S S Ge Ag Ag S In N Ga N N Ga N In In N Ga N N Ga N In In N Ga N N Ga N In In N Ga N N Ga N In In N Ga N N Ga N In In N Ga N N Ga N In In N Ga N N Ga N In In N Ga N N Ga N In In N Ga N N Ga N In In N Ga N N Ga N In In N Ga N N Ga N In In N Ga N N Ga N In In N Ga N N Ga N In In N Ga N N Ga N In In N Ga N N Ga N In In N Ga N N Ga N In", "substrate_atoms": 84, "positions_from_the_learned_potential_A": [[1.33, 0.0, 7.45], [2.88, 3.69, 8.42], [2.87, 8.01, 8.42], [3.26, 0.0, 8.32], [0.58, 4.07, 7.72], [0.57, 7.64, 7.72], [4.38, 1.79, 8.69], [4.38, 9.92, 8.69], [0.15, 5.86, 8.86], [0.55, 1.87, 9.01], [0.55, 9.85, 9.01], [4.2, 5.86, 9.07], [1.04, 5.86, 11.01], [3.25, 9.85, 10.96], [3.24, 1.85, 10.96], [3.37, 5.85, 11.19], [0.78, 9.85, 11.49], [0.78, 1.86, 11.49], [3.93, 7.7, 12.2], [3.93, 4.01, 12.2], [0.18, 0.0, 12.44], [6.42, 7.66, 12.53], [6.42, 4.05, 12.53], [4.28, 0.0, 12.58], [1.06, 0.0, 14.55], [3.21, 4.05, 14.6], [3.21, 7.66, 14.6], [3.4, 0.0, 14.68], [0.72, 4.01, 14.92], [0.72, 7.7, 14.92], [3.93, 1.85, 15.7], [3.93, 9.86, 15.7], [0.18, 5.85, 15.94], [6.42, 1.8, 16.02], [6.42, 9.91, 16.02], [4.28, 5.85, 16.07], [1.06, 5.85, 18.05], [3.21, 9.91, 18.1], [3.21, 1.8, 18.1], [3.4, 5.85, 18.18], [0.72, 9.86, 18.42], [0.72, 1.85, 18.42], [3.93, 7.7, 19.2], [3.93, 4.01, 19.2], [0.18, 0.0, 19.44], [6.42, 7.66, 19.52], [6.42, 4.05, 19.52], [4.28, 0.0, 19.57], [1.06, 0.0, 21.55], [3.21, 4.05, 21.6], [3.21, 7.66, 21.6], [3.4, 0.0, 21.68], [0.72, 4.01, 21.92], [0.72, 7.7, 21.92], [3.93, 1.85, 22.7], [3.93, 9.86, 22.7], [0.18, 5.85, 22.94], [6.42, 1.8, 23.02], [6.42, 9.91, 23.02], [4.28, 5.85, 23.07], [1.06, 5.85, 25.04], [3.21, 9.91, 25.09], [3.21, 1.8, 25.09], [3.4, 5.85, 25.18], [0.72, 9.83, 25.4], [0.71, 1.87, 25.48], [3.84, 7.72, 26.18], [4.08, 4.04, 26.18], [0.16, 11.67, 26.4], [6.32, 7.62, 26.41], [0.2, 4.02, 26.85], [4.27, 11.7, 26.48], [1.07, 11.63, 28.54], [2.85, 4.04, 28.28], [2.92, 8.04, 28.52], [3.42, 0.12, 28.62], [0.69, 4.18, 29.58], [0.44, 7.52, 28.84], [3.82, 2.0, 29.56], [4.29, 10.01, 29.51], [5.94, 6.07, 30.19], [6.23, 1.95, 29.1], [0.6, 9.72, 30.08], [3.74, 6.07, 29.92], [2.21, 0.6, 52.79], [0.49, 1.69, 53.03], [0.8, 3.43, 52.23], [5.55, 4.48, 52.03], [1.54, 3.01, 50.38], [3.21, 1.98, 50.2], [4.57, 3.13, 49.37], [0.01, 1.95, 49.33], [2.4, 0.5, 47.3], [0.53, 1.67, 47.24], [0.81, 3.43, 46.35], [5.55, 4.47, 46.25], [1.53, 3.01, 44.58], [3.22, 1.97, 44.49], [4.55, 3.13, 43.59], [6.42, 1.96, 43.53], [2.4, 0.5, 41.51], [0.53, 1.67, 41.45], [0.81, 3.43, 40.56], [5.55, 4.47, 40.46], [1.53, 3.01, 38.79], [3.22, 1.97, 38.7], [4.55, 3.13, 37.8], [6.42, 1.96, 37.74], [2.41, 0.49, 35.72], [0.53, 1.66, 35.66], [0.83, 3.45, 34.82], [5.6, 4.51, 34.72], [1.53, 2.99, 33.03], [3.22, 1.93, 32.89], [4.51, 3.18, 32.13], [6.26, 2.05, 32.18], [3.82, 3.53, 52.79], [2.1, 4.62, 53.03], [2.41, 6.36, 52.23], [0.72, 7.4, 52.03], [3.15, 5.93, 50.38], [4.82, 4.9, 50.2], [6.18, 6.05, 49.37], [1.62, 4.88, 49.33], [4.01, 3.43, 47.3], [2.14, 4.6, 47.24], [2.42, 6.36, 46.35], [0.73, 7.4, 46.25], [3.14, 5.93, 44.58], [4.83, 4.89, 44.49], [6.16, 6.06, 43.59], [1.6, 4.89, 43.53], [4.01, 3.43, 41.51], [2.14, 4.6, 41.45], [2.42, 6.36, 40.56], [0.73, 7.4, 40.46], [3.14, 5.93, 38.79], [4.83, 4.89, 38.7], [6.16, 6.06, 37.8], [1.6, 4.89, 37.74], [4.04, 3.42, 35.72], [2.16, 4.6, 35.68], [2.41, 6.37, 34.81], [0.72, 7.4, 34.67], [3.19, 5.95, 33.07], [4.86, 4.87, 32.95], [6.29, 6.05, 32.01], [1.78, 4.8, 31.99], [5.42, 6.46, 52.79], [3.7, 7.54, 53.03], [4.01, 9.29, 52.23], [2.33, 10.33, 52.03], [4.75, 8.86, 50.38], [6.43, 7.83, 50.2], [1.35, 8.98, 49.37], [3.23, 7.81, 49.33], [5.62, 6.35, 47.3], [3.75, 7.52, 47.24], [4.03, 9.28, 46.35], [2.34, 10.32, 46.25], [4.75, 8.86, 44.58], [0.01, 7.82, 44.49], [1.34, 8.99, 43.59], [3.21, 7.82, 43.53], [5.62, 6.35, 41.51], [3.75, 7.52, 41.45], [4.03, 9.28, 40.56], [2.34, 10.32, 40.46], [4.75, 8.86, 38.79], [0.01, 7.82, 38.7], [1.34, 8.99, 37.8], [3.21, 7.82, 37.74], [5.62, 6.38, 35.74], [3.75, 7.53, 35.67], [4.01, 9.29, 34.77], [2.32, 10.31, 34.7], [4.75, 8.84, 32.97], [0.04, 7.88, 32.89], [1.36, 9.0, 32.05], [3.15, 7.82, 31.98], [0.6, 9.38, 52.79], [5.31, 10.47, 53.03], [5.62, 0.5, 52.23], [3.94, 1.55, 52.03], [6.36, 0.08, 50.38], [1.6, 10.76, 50.2], [2.96, 0.2, 49.37], [4.83, 10.73, 49.33], [0.8, 9.28, 47.3], [5.36, 10.45, 47.24], [5.64, 0.5, 46.35], [3.95, 1.54, 46.25], [6.36, 0.08, 44.58], [1.62, 10.75, 44.49], [2.94, 0.21, 43.59], [4.81, 10.74, 43.53], [0.8, 9.28, 41.51], [5.36, 10.45, 41.45], [5.64, 0.5, 40.56], [3.95, 1.54, 40.46], [6.36, 0.08, 38.79], [1.62, 10.75, 38.7], [2.94, 0.21, 37.8], [4.81, 10.74, 37.74], [0.79, 9.28, 35.73], [5.35, 10.43, 35.66], [5.61, 0.5, 34.8], [3.95, 1.55, 34.72], [6.31, 0.06, 32.97], [1.62, 10.78, 32.89], [2.9, 0.22, 32.1], [4.64, 10.79, 32.02]], "relaxed_positions_A": [[1.33, 0.0, 7.45], [2.88, 3.69, 8.42], [2.87, 8.01, 8.42], [3.26, 0.0, 8.32], [0.58, 4.07, 7.72], [0.57, 7.64, 7.72], [4.38, 1.79, 8.69], [4.38, 9.92, 8.69], [0.15, 5.86, 8.86], [0.55, 1.87, 9.01], [0.55, 9.85, 9.01], [4.2, 5.86, 9.07], [1.04, 5.86, 11.01], [3.25, 9.85, 10.96], [3.24, 1.85, 10.96], [3.37, 5.85, 11.19], [0.78, 9.85, 11.49], [0.78, 1.86, 11.49], [3.93, 7.7, 12.2], [3.93, 4.01, 12.2], [0.18, 0.0, 12.44], [6.42, 7.66, 12.53], [6.42, 4.05, 12.53], [4.28, 0.0, 12.58], [1.06, 0.0, 14.55], [3.21, 4.05, 14.6], [3.21, 7.66, 14.6], [3.4, 0.0, 14.68], [0.72, 4.01, 14.92], [0.72, 7.7, 14.92], [3.93, 1.85, 15.7], [3.93, 9.86, 15.7], [0.18, 5.85, 15.94], [6.42, 1.8, 16.02], [6.42, 9.91, 16.02], [4.28, 5.85, 16.07], [1.06, 5.85, 18.05], [3.21, 9.91, 18.1], [3.21, 1.8, 18.1], [3.4, 5.85, 18.18], [0.72, 9.86, 18.42], [0.72, 1.85, 18.42], [3.93, 7.7, 19.2], [3.93, 4.01, 19.2], [0.18, 0.0, 19.44], [6.42, 7.66, 19.52], [6.42, 4.05, 19.52], [4.28, 0.0, 19.57], [1.06, 0.0, 21.55], [3.21, 4.05, 21.6], [3.21, 7.66, 21.6], [3.4, 0.0, 21.68], [0.72, 4.01, 21.92], [0.72, 7.7, 21.92], [3.93, 1.85, 22.7], [3.93, 9.86, 22.7], [0.18, 5.85, 22.94], [6.42, 1.8, 23.02], [6.42, 9.91, 23.02], [4.28, 5.85, 23.07], [1.06, 5.85, 25.04], [3.21, 9.91, 25.09], [3.21, 1.8, 25.09], [3.4, 5.85, 25.18], [0.72, 9.84, 25.4], [0.71, 1.87, 25.49], [3.83, 7.72, 26.2], [4.08, 4.03, 26.17], [0.16, 11.67, 26.41], [6.3, 7.63, 26.41], [0.19, 4.01, 26.89], [4.27, 11.71, 26.46], [1.06, 11.61, 28.54], [2.78, 4.09, 28.24], [2.92, 8.06, 28.56], [3.43, 0.14, 28.61], [0.69, 4.16, 29.59], [0.43, 7.51, 28.83], [3.81, 2.04, 29.52], [4.31, 10.02, 29.48], [5.93, 6.05, 30.19], [6.22, 1.91, 29.16], [0.68, 9.7, 30.09], [3.73, 6.06, 29.91], [2.22, 0.6, 52.8], [0.5, 1.69, 53.04], [0.8, 3.43, 52.24], [5.55, 4.48, 52.04], [1.54, 3.01, 50.38], [3.22, 1.98, 50.21], [4.57, 3.13, 49.38], [0.02, 1.95, 49.34], [2.41, 0.5, 47.31], [0.54, 1.67, 47.25], [0.82, 3.43, 46.35], [5.56, 4.47, 46.26], [1.54, 3.01, 44.59], [3.23, 1.97, 44.5], [4.56, 3.14, 43.6], [6.43, 1.96, 43.54], [2.41, 0.5, 41.52], [0.54, 1.67, 41.46], [0.82, 3.43, 40.57], [5.56, 4.47, 40.47], [1.54, 3.01, 38.8], [3.23, 1.97, 38.71], [4.56, 3.14, 37.81], [6.43, 1.96, 37.75], [2.41, 0.49, 35.73], [0.54, 1.66, 35.66], [0.83, 3.45, 34.82], [5.6, 4.51, 34.72], [1.54, 2.99, 33.03], [3.23, 1.93, 32.89], [4.53, 3.18, 32.15], [6.28, 2.04, 32.17], [3.82, 3.53, 52.8], [2.1, 4.62, 53.04], [2.41, 6.36, 52.24], [0.73, 7.41, 52.04], [3.15, 5.94, 50.38], [4.82, 4.91, 50.21], [6.18, 6.06, 49.38], [1.62, 4.88, 49.34], [4.02, 3.43, 47.31], [2.15, 4.6, 47.25], [2.43, 6.36, 46.35], [0.74, 7.4, 46.26], [3.15, 5.94, 44.59], [4.84, 4.9, 44.5], [6.17, 6.06, 43.6], [1.61, 4.89, 43.54], [4.02, 3.43, 41.52], [2.15, 4.6, 41.46], [2.43, 6.36, 40.57], [0.74, 7.4, 40.47], [3.15, 5.94, 38.8], [4.84, 4.9, 38.71], [6.17, 6.06, 37.81], [1.61, 4.89, 37.75], [4.04, 3.42, 35.73], [2.17, 4.6, 35.69], [2.42, 6.37, 34.82], [0.73, 7.39, 34.67], [3.2, 5.95, 33.08], [4.87, 4.87, 32.95], [6.3, 6.05, 32.01], [1.78, 4.81, 32.0], [5.43, 6.46, 52.8], [3.71, 7.55, 53.04], [4.02, 9.29, 52.24], [2.34, 10.33, 52.04], [4.76, 8.86, 50.38], [6.43, 7.83, 50.21], [1.36, 8.98, 49.38], [3.23, 7.81, 49.34], [5.63, 6.36, 47.31], [3.75, 7.53, 47.25], [4.03, 9.29, 46.35], [2.35, 10.33, 46.26], [4.76, 8.86, 44.59], [0.01, 7.82, 44.5], [1.34, 8.99, 43.6], [3.21, 7.82, 43.54], [5.63, 6.36, 41.52], [3.75, 7.53, 41.46], [4.03, 9.29, 40.57], [2.35, 10.33, 40.47], [4.76, 8.86, 38.8], [0.01, 7.82, 38.71], [1.34, 8.99, 37.81], [3.21, 7.82, 37.75], [5.62, 6.38, 35.75], [3.75, 7.53, 35.68], [4.01, 9.29, 34.77], [2.33, 10.32, 34.7], [4.75, 8.84, 32.96], [0.05, 7.88, 32.9], [1.38, 9.0, 32.06], [3.15, 7.81, 32.0], [0.61, 9.39, 52.8], [5.32, 10.47, 53.04], [5.63, 0.51, 52.24], [3.94, 1.55, 52.04], [6.37, 0.08, 50.38], [1.61, 10.76, 50.21], [2.97, 0.2, 49.38], [4.84, 10.74, 49.34], [0.8, 9.28, 47.31], [5.36, 10.45, 47.25], [5.64, 0.51, 46.35], [3.95, 1.55, 46.26], [6.36, 0.08, 44.59], [1.62, 10.75, 44.5], [2.95, 0.21, 43.6], [4.82, 10.75, 43.54], [0.8, 9.28, 41.52], [5.36, 10.45, 41.46], [5.64, 0.51, 40.57], [3.95, 1.55, 40.47], [6.36, 0.08, 38.8], [1.62, 10.75, 38.71], [2.95, 0.21, 37.81], [4.82, 10.75, 37.75], [0.8, 9.28, 35.73], [5.36, 10.43, 35.66], [5.61, 0.49, 34.79], [3.95, 1.55, 34.72], [6.31, 0.06, 32.97], [1.63, 10.78, 32.89], [2.9, 0.23, 32.09], [4.64, 10.8, 32.01]], "largest_force_eV_per_A": 0.038}, "run_times": ["structure search with the learned potential PET-MAD and D3 (212 atoms): 434 s on 16 vCPUs (Intel Xeon).", "r²SCAN+rVV10 potentials and edges of a bulk crystal in our DFT code, 2 runs (8 to 12 atoms): 4 to 7 s each on 16 vCPUs (AMD EPYC).", "HSE06 band edges of a bulk crystal in our DFT code, 2 runs (8 to 12 atoms): 14 to 22 s each on 16 vCPUs (AMD EPYC).", "r²SCAN+rVV10 relaxation of a slab in our DFT code, 5 runs (84 to 212 atoms): 159 to 768 s each on 16 vCPUs (AMD EPYC, Intel Xeon).", "r²SCAN+rVV10 single point of a slab in our DFT code, 5 runs (84 to 212 atoms): 55 to 409 s each on 16 vCPUs (AMD EPYC, Intel Xeon)."]}